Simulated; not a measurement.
{"what": "One Ar atom of 25 eV hits fluorinated monoclinic HfO₂(-111), with 18.3 F per nm², at 75° from the normal, as an ion from a plasma would", "aimed_at": "point 2 of an evenly scattered sequence, travelling at 36° from the x axis", "series": "Other records change one of the energy, the projectile, the angle, the aim and the surface.", "method": "Born–Oppenheimer dynamics on r²SCAN forces from plane-wave PAW DFT in VASP, at a cutoff of 400 eV, with the PAW files F_GW_new, Hf_sv_GW, O_GW_new and Ar_GW, the Γ point, Gaussian smearing of 0.08 eV and no dipole correction. Our script moved the atoms by velocity Verlet, with a varying time step. The slab was relaxed in r²SCAN, to forces of 0.04 eV/Å, and starts at rest, with no thermal or zero-point motion. The Ar arrives as a neutral atom with 25 eV far from the surface, and stands for an ion that has been neutralised on its way in. The atoms at the slab's back are on weak springs, with friction and a mass of at least 16 daltons, so that they take up the shock as a deep solid would. Atoms over 4.6 Å to the side of the first contact have a weaker friction, which takes up what would have spread sideways, unless the projectile has touched them or they're off their sites. Spin-polarised states are tried as atoms come loose. They're also tried every 70 steps while a bond is broken. From 107 fs on, up to 32 more trials come every four steps while a recoil of B, C, N, O, S, Se, Mo or W that has been torn from its bonds has no moment, or has come back with a high spin (when a lower one is tried), and up to 20 of them every ten steps while a bond is broken and there's no spin. A torn recoil counts as loose. If a trial's state is lower, and the atom or group that gains the moment is loose, that gets the difference back as motion, having been pulled back by too high a state. Otherwise the difference is lost. Whatever comes clear of the slab is taken out of the cell, and its energy is corrected for the rest of its way by calculating it and the slab apart. The run ends 60 fs after the last atom had 1 eV or was on its way out, or at a limit of time or steps. It goes on for up to 510 fs after the hardest collision while a halogen, or a projectile heavier than He, is driven in and most of the energy is potential, since it may then rebound. If a bond has changed, an atom other than H is over 2 Å from its place, or the slab has gained or lost an atom, it's then relaxed with its back held, which is a sudden quench.", "surface": "The slab was cut from the bulk crystal, with 3 trilayers, of which the lowest is held. Some of the top layer's O were each exchanged for two F, at places that were sought with the learned potential PET-MAD and ranked in r²SCAN+rVV10. That layer is an oxyfluoride, with about a quarter of the F below the surface. Its back has the same ending, which is held too. The cell is Hf₃₆O₄₈F₄₈, over 131 Å², and 10.8 Å thick. Here only 45 atoms count as its back, and the rest are free.", "known_errors": "This is one trajectory, and no yield or mean. The first collision changes smoothly with the aim and the energy, but what leaves and what damage stays can change wholly with a shift of a few tenths of an Å, as a real surface's vibrations would bring. The surface is undamaged, where one under a plasma is soon disordered. The electrons stay in their ground state, so an ion's neutralisation energy and any heating of the electrons are left out. The usual cells' sizes and frictions were tested with the learned potential NEP89 and a ZBL repulsion, on 780 impacts of Ar at 25 to 75 eV on 13 surfaces, against cells of about 800 to 1,500 atoms, which for the amorphous ones were wider but no deeper. The projectile's fate was the same in 97%, and the energy that it kept differed by a mean 0.4% of the impact's. Where either cell lost an atom off its top, both lost as many in about 70%. The counts of broken bonds differed by 28% of their mean. This sort of impact hasn't been checked against measurements.", "depths": "Depths count down from the host's top, which is the highest atom of its own elements in the slab at rest, outside any loose molecule, and are negative above that. Bonds are judged by distance.", "first_atoms_near_the_line_of_flight_in_r²SCAN": [{"atom": "F", "depth_Å": -1.78, "off_the_line_by_Å": 0.66, "bonded_to": "1 Hf", "its_shortest_bond_Å": 1.88, "Bader_charge_e": -0.63}, {"atom": "F", "depth_Å": -0.96, "off_the_line_by_Å": 1.29, "bonded_to": "2 Hf", "its_shortest_bond_Å": 2.0, "Bader_charge_e": -0.71}, {"atom": "F", "depth_Å": -1.19, "off_the_line_by_Å": 1.6, "bonded_to": "1 Hf", "its_shortest_bond_Å": 1.89, "Bader_charge_e": -0.65}, {"atom": "Hf", "depth_Å": 0.29, "off_the_line_by_Å": 1.79, "bonded_to": "4 O and 5 F", "its_shortest_bond_Å": 1.89, "Bader_charge_e": 2.76}], "outcome_in_r²SCAN": "The Ar is reflected, and keeps 15.25 eV (61.0% of its energy). Nothing else leaves within 240 fs. Once relaxed, atoms of the slab that have moved by over 1 Å: 2 F (the deepest began 1.2 Å above the host's top). The furthest move is 1.06 Å. Bonds between its remaining atoms that are broken: 2 Hf–O and 2 Hf–F. New ones: 1 Hf–F (2.28 Å).", "the_trajectory_in_r²SCAN": {"fs": 240, "steps": 138, "the_projectile's_greatest_depth_Å": -3.02, "its_closest_approaches_Å": {"F": 1.72, "Hf": 3.09}, "what_came_clear": [{"what": "Ar", "through": "the top", "clear_after_fs": 129, "kinetic_energy_far_away_eV": 15.25, "degrees_from_the_normal": 70, "turned_by_degrees": 35, "cost_of_the_rest_of_its_way_when_taken_out_eV": 0.02}], "greatest_kinetic_energy_of_one_of_the_slab's_atoms_eV": {"O": {"in_the_trajectory": 0.66, "from_a_head-on_collision_of_two_free_atoms": 20.42}, "Hf": {"in_the_trajectory": 0.38, "from_a_head-on_collision_of_two_free_atoms": 14.94}, "F": {"in_the_trajectory": 7.09, "from_a_head-on_collision_of_two_free_atoms": 21.84}}, "where_the_energy_is_at_the_end_eV": {"the_motion_of_all_that_left": 15.24, "the_motion_of_all_that_stayed": 3.79, "potential_energy": 4.64, "taken_up_by_friction": 1.8, "lost_by_the_total's_error": -0.48}, "some_steps": {"columns": ["fs", "the projectile's depth, Å", "its kinetic energy, eV", "its nearest atom, Å", "the slab's kinetic energy, eV", "the potential energy, eV"], "rows": [[1.2, -4.67, 25.02, "F 3.25", 0.0, -0.01], [7.1, -4.5, 24.98, "F 2.86", 0.0, 0.03], [13.0, -4.33, 24.87, "F 2.58", 0.0, 0.14], [18.9, -4.17, 24.77, "F 2.47", 0.01, 0.24], [24.9, -4.02, 24.83, "F 2.53", 0.02, 0.19], [30.8, -3.87, 24.92, "F 2.76", 0.01, 0.09], [36.7, -3.72, 24.91, "F 2.69", 0.02, 0.11], [42.7, -3.59, 24.84, "F 2.56", 0.04, 0.17], [60.5, -3.21, 24.61, "F 2.44", 0.04, 0.41], [75.0, -3.02, 17.79, "F 1.72", 2.07, 5.24], [102.9, -3.69, 15.25, "F 3.11", 6.17, 3.69], [125.6, -4.34, 15.27, "F 3.52", 3.33, 6.2], [167.7, null, null, null, 4.13, 5.09], [209.7, null, null, null, 3.15, 5.65]]}}, "the_hardest_collision": {"about": "The step with the greatest force on the projectile, before anything had left. Its potential energy counts from the slab at rest and the projectile far away, and is a single point in each method on r²SCAN's structures.", "fs": 75.0, "depth_Å": -3.02, "nearest_atom": "F", "distance_Å": 1.72, "r²SCAN_force_eV_per_Å": 17.4, "the_projectile's_kinetic_energy_eV": 17.79, "potential_energy_eV": {"r²SCAN": 5.24, "r²SCAN+rVV10": 5.11, "PBEsol": 4.93, "RPBE": 5.64}, "the_methods'_spread": "0.71 eV, which is 3% of the impact's energy"}, "afterwards": {"about": "The slab was relaxed in r²SCAN to forces of 0.06 eV/Å, which can leave a few tenths of an eV of strain. The lasting energy is that of this slab, and of each atom or group that was taken out, relaxed and at rest, over the untouched slab's and the free projectile's. The other methods' are single points on r²SCAN's structures. Each atom's places are those of its periodic image that began nearest the first contact, which needn't be the one that was pushed.", "lasting_energy_eV (negative is downhill)": {"r²SCAN": 0.3, "r²SCAN+rVV10": 0.4, "PBEsol": 0.35, "RPBE": -0.14}, "methods_on_its_sign": "too near zero to tell", "starting_places_with_no_like_atom_within_1_Å": "2 F", "the_furthest_moves_of_over_1_Å": ["F from 4.57 2.87 1.78 to 5.49 3.18 1.34", "F from 7.42 3.48 1.19 to 7.91 3.36 2.12"]}, "starting_structure": {"about": "36 atoms at and beneath the first contact, relaxed in r²SCAN. All places are in Cartesian Å, with x and y from the aim, and z from the host's top. The line of flight crosses x = y = 0 at z = 3.78.", "cell": [[11.87, 0.0, 0.0], [-4.945, 11.033, 0.0], [0.0, 0.0, 24.8]], "r²SCAN_gap_on_these_k-points_eV": 5.22, "atoms": ["F 4.57 2.87 1.78", "F 1.16 -0.20 1.19", "F -0.46 1.90 0.96", "F 5.14 -1.78 0.96", "F 5.80 5.57 0.96", "F 2.11 2.40 0.89", "F 5.99 1.18 0.64", "F 0.38 4.85 0.64", "F 3.28 4.54 0.33", "F 2.62 -2.82 0.33", "Hf 4.23 2.35 0.00", "O 3.40 0.52 -0.09", "Hf 1.31 0.96 -0.29", "Hf 3.82 -1.36 -0.48", "Hf 4.48 6.00 -0.48", "Hf -1.79 2.32 -0.48", "F -0.73 0.26 -0.72", "F 5.54 3.93 -0.72", "Hf 1.52 4.49 -0.98", "Hf 7.13 0.81 -0.98", "F 0.21 2.77 -1.08", "F 5.81 -0.91 -1.08", "O 1.75 -1.01 -1.21", "O 2.41 6.34 -1.21", "O 2.67 2.75 -1.43", "O 5.38 1.59 -1.71", "O -0.23 5.27 -1.71", "O 3.82 -1.77 -2.42", "O 4.48 5.59 -2.42", "O 1.02 0.95 -2.73", "O 1.81 4.57 -3.08", "Hf 2.12 -0.83 -3.35", "Hf 2.31 2.51 -3.55", "O 3.41 0.72 -3.54", "Hf 5.36 1.36 -3.77", "O 4.25 3.14 -3.78"]}, "run_times": ["r²SCAN relaxation in VASP (132 atoms): 1,731 s on 32 vCPUs (AMD EPYC).", "single points of a free atom or molecule in VASP, in several spin states (r²SCAN) (1 atoms): 32 s on 16 vCPUs (AMD EPYC).", "a leg of a r²SCAN trajectory in VASP, 2 runs (133 atoms): 6,738 to 7,283 s each on 32 vCPUs (AMD EPYC, Intel Xeon).", "single points in VASP (r²SCAN, r²SCAN+rVV10, PBEsol, RPBE), 3 runs (132 to 133 atoms): 383 to 489 s each on 32 vCPUs (AMD EPYC, Intel Xeon).", "single points of a free atom or molecule in VASP, in several spin states (r²SCAN, r²SCAN+rVV10, PBEsol, RPBE) (1 atoms): 54 s on 16 vCPUs (AMD EPYC).", "r²SCAN relaxation in VASP, after an impact (132 atoms): 3,905 s on 32 vCPUs (Intel Xeon).", "r²SCAN single point in VASP, with Bader's charges by critic2 (132 atoms): 262 s on 32 vCPUs (AMD EPYC)."]}